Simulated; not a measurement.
{"series": "Adsorption of NH2 on fluorinated SiO₂", "what_changes": "its form and face", "about": "These values are gathered from the members' own records, and the series may have further members that aren't given here. A pair of members is compared in the methods that have both. The methods disagree on it if two put it in opposite orders, each by more than any stated margin, and it's otherwise too close to tell if one is within that margin. Signs are counted likewise. A percentage is null where the mean size is within the margin. Agreement between methods doesn't show that they're right.", "quantities": [{"quantity": "adsorption energy, in eV", "methods_and_checks": ["Plane-wave PAW DFT, with one adsorbate in a periodic slab's cell. A learned potential proposed the poses, r²SCAN+rVV10 relaxed the best, and the other functionals took its lowest structure, which they relaxed again on metals and left as it was elsewhere, so another form may be lower in them. Each value is for the lowest structure found in which the adsorbate stays whole, counted from the clean slab and the free adsorbate, and is negative for binding. A member that reacted in every start, or in effect in its lowest structure, is missing. Reactions weren't searched for and no barrier was calculated, so a member with no remark on a lower product may be only metastable too. Members can also differ in their cell, as each one's coverage shows, and unlike surfaces in their slab's thickness and in how fully they're ended."], "members": [{"member": "α-quartz SiO₂(0001) with 9.7 F per nm²", "note": "0.7 per nm²; N bonded to the surface's Si at 2.00 Å, hydrogen-bonded; its class is unchecked against measurements", "r²SCAN+rVV10": -0.46, "rev-vdW-DF2": -0.43, "RPBE-D3": -0.27, "HSE06-D3": -0.37, "ωB97M-V": -0.37}, {"member": "α-cristobalite SiO₂(101) with 4.9 F per nm²", "note": "0.6 per nm²; no bond to the surface; its class is unchecked against measurements", "r²SCAN+rVV10": -0.3, "rev-vdW-DF2": -0.25, "RPBE-D3": -0.24, "HSE06-D3": -0.27, "ωB97M-V": -0.29}, {"member": "amorphous SiO₂ with 4.1 F per nm²", "note": "0.7 per nm²; N bonded to the surface's Si at 1.97 Å, hydrogen-bonded; counted from a metastable form of the clean slab; its class is unchecked against measurements", "r²SCAN+rVV10": -0.43, "rev-vdW-DF2": -0.44, "RPBE-D3": -0.28, "HSE06-D3": -0.36, "ωB97M-V": -0.32}], "agreement": {"margin": 0.05, "all methods": {"on_each_member's_sign": {"agree": 3, "disagree": 0}, "on_each_pair's_order": {"agree": 0, "disagree": 0, "too_close_to_tell": 3}}, "rev-vdW-DF2 against r²SCAN+rVV10": {"on_each_member's_sign": {"agree": 3, "disagree": 0}, "on_each_pair's_order": {"agree": 2, "disagree": 0, "too_close_to_tell": 1}, "mean_difference": 0.0233, "mean_absolute_difference_as_percent_of_the_mean_size": 7.6, "mean_absolute_difference_in_changes_between_members_as_percent_of_their_mean_size": 37.5}, "RPBE-D3 against r²SCAN+rVV10": {"on_each_member's_sign": {"agree": 3, "disagree": 0}, "on_each_pair's_order": {"agree": 0, "disagree": 0, "too_close_to_tell": 3}, "mean_difference": 0.133, "mean_absolute_difference_as_percent_of_the_mean_size": 33.6, "mean_absolute_difference_in_changes_between_members_as_percent_of_their_mean_size": 81.2}, "HSE06-D3 against r²SCAN+rVV10": {"on_each_member's_sign": {"agree": 3, "disagree": 0}, "on_each_pair's_order": {"agree": 2, "disagree": 0, "too_close_to_tell": 1}, "mean_difference": 0.0633, "mean_absolute_difference_as_percent_of_the_mean_size": 16.0, "mean_absolute_difference_in_changes_between_members_as_percent_of_their_mean_size": 37.5}, "ωB97M-V against r²SCAN+rVV10": {"on_each_member's_sign": {"agree": 3, "disagree": 0}, "on_each_pair's_order": {"agree": 1, "disagree": 0, "too_close_to_tell": 2}, "mean_difference": 0.07, "mean_absolute_difference_as_percent_of_the_mean_size": 17.6, "mean_absolute_difference_in_changes_between_members_as_percent_of_their_mean_size": 62.5}}}]}